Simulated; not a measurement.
{"series": "Thermal ALD on Cu(111) from Cu(P(CH3)3)Cp", "what_changes": "the co-reactant", "about": "These values are gathered from the members' own records, and the series may have further members that aren't given here. A pair of members is compared in the methods that have both. The methods disagree on it if two put it in opposite orders, each by more than any stated margin, and it's otherwise too close to tell if one is within that margin. Signs are counted likewise. A percentage is null where the mean size is within the margin. Agreement between methods doesn't show that they're right.", "quantities": [{"quantity": "the lowest temperature at which the film grows, limited or not, in K", "methods_and_checks": ["Our own mean-field simulations of thermal ALD on one face of the film, every 25 °C from 50 to 650 °C, with rate constants from plane-wave DFT: rev-vdW-DF2's structures and vibrations, and each functional's single points. Doses are 10 Pa of the precursor for 2 s and 100 Pa of each co-reactant for 10 s. optB88-vdW is close kin to rev-vdW-DF2, and RPBE has no dispersion, which can give a molecule a false barrier to landing. The model has only the film's own surface and buries free carbon only where a quantity says so, so it can miss the decomposition that ends a real window. It assumes that by-products never return, so that an uphill cycle can run, that a dose of Si or B limits itself, and that just one layer of a compound film can react in a cycle, and mixes freely. It also assumes that H and a co-reactant's own species don't crowd the precursor's, though in DFT's layers they do. Many windows rest on that, so a note gives rev-vdW-DF2's value with shared crowding where it differs. Each cycle has its own list of steps, whose choice can change a carbon-bearing precursor's growth hundreds of times, and decide whether there is any. A full layer can jam, since a step's products need their whole size in it, which can give a false lack of growth. Growth can be very sensitive to those sizes: making one residue 7% smaller cut one cycle's a hundredfold, and giving fragments that differ only in H their own sizes, in place of one, moved some onsets by over 200 K, in several functionals alike. Growth counts as the film's where it's near its composition, the precursor doesn't go on depositing with its residues, and no one foreign solid stays favoured, with over one atom a nm² of its foreign elements on the face, through all the doses (in unlimited growth, the precursor's) of the last cycle, or of most of the last ones where they swing. One usually is after some dose, so a real film may be impure. Growth doesn't count as self-limited where a longer dose of the precursor, or of a co-reactant with Al or Zn, was found to raise the deposit steeply, to several layers. All four functionals put every checked deposition from a halide, a carbonyl or RuO4 too far uphill, by about half of its enthalpy's mean size, so a lack of growth, or etching, may be false even where they agree. This model missed our pass mark against published processes (70% of each outcome right, and temperatures within 50 K, better than guessing their median and 75% in order). So did an earlier version, whose cases guided its changes. It ran at its own doses, on flat faces, and is fitted to no case, but wasn't built blind to any. Growth counted, self-limited or not, at any temperature that the paper tried, unless one foreign solid stayed favoured. The figures are rev-vdW-DF2's. Its new cases are too few for a pass. Of 6 processes that grew the metal, it grew it in 3, but all of those are just old cases with one more dose. In 6 that grew an oxide or a nitride, it grew no metal, but nothing else either. For 7 precursors, its temperatures of decomposition were a mean 219 K from the published ones (42% of the absolute temperature; +162 K with its sign), or 120 K (23%; +40 K) if their carbon can become graphite, against 85 K for guessing their median. Many of the published ones are only upper bounds, and one is disputed. On the old cases, which are no test of the changes, it grew the metal in 19 of the 24 that did (RPBE in 4, and rev-vdW-DF2 in 2 if every adsorbate crowds every other), and wrongly in 3 of the 11 that didn't. It was off by 78 K (16%; +58 K) in 18 lowest reported temperatures of growth, against 47 K for guessing, and by 267 K (50%; +255 K) in 8 of decomposition, or 126 K (24%; +37 K) with graphite, against 86 K. Temperatures outside 50 to 650 °C count as those ends, and without graphite 9 of the 15 precursors didn't decompose below 650 °C. Most of the processes that grew the metal burn the ligands of Ru, Rh or Ir, and none confirms the model's growth from a chloride, or of a silicide or an aluminide. The model also missed our pass mark on published processes for Co, Cu, Ni, Pt, W and four nitrides, with no silicide or aluminide among them. They were listed beforehand, but the model was then changed after runs on closely related cycles, and a few weren't calculated. In rev-vdW-DF2 it grew the metal in 13 of 15 that did (7 if every adsorbate crowds every other, and 4 in RPBE), though two of those were only a Cu precursor's own decomposition. The count stayed at 13 until more of nitrogen's steps were added, which made it 14, but that came after these results had been seen, so the gain is no test. It grew the metal in just 2 of 12 more that had been set aside as poorer tests. It grew a conducting nitride in 2 of 10 that did, and only from 450 °C. Of 28 that gave an oxide, another nitride or nothing, it wrongly grew the conductor in 11 (4 with that crowding), and nothing in 14. With O₂ or O₃ as the only co-reactant, all 12 processes of Co, Cu, Ni and W really gave oxides, but it gave the metal in 7. It was off by a mean 122 K (23% of the absolute temperature; +89 K with its sign) in 11 lowest reported temperatures of growth, most of all on the nitrides, against 79 K for guessing their median. In 11 temperatures of decomposition, many only bounds and none on Cu or Ni, it was off by 264 K (51%; +264 K), or 135 K (26%; +84 K) with graphite, against 66 K. Those figures count as 650 °C the 2 that didn't grow below that, and the 7 that didn't decompose (1 with graphite)."], "members": [{"member": "(CH3)2NNH2", "note": "None up to 923 K in RPBE. With shared crowding, 623 K. The cycles already deposit from 598 K in rev-vdW-DF2 (solid C) and 523 K in optB88-vdW (solid Cu3N), and only the favouring of that solid keeps this from counting. How much of it would form wasn't calculated. As the precursor lands, a ligand already lets go of much of its hold on the metal, so its binding includes that, and its first barriers aren't those of the whole molecule. Whether a search finds such a form is partly chance, and can make similar precursors' binding differ by over 2 eV. The precursor's carbon has no sink in the model's main runs, so any that stays shuts the face, and limits the growth by assumption. A lack of deposition by the precursor alone, or a window's upper end, is therefore no sign that it's stable. In the other limit, if its carbon can also become graphite with no barrier, which may be too easy, the precursor alone first goes on depositing at 400 °C in rev-vdW-DF2. Only bare C atoms and chains become graphite, so any other fragments can jam the face, and delay that by over 100 K. Near or below the simulated amounts of N*, DFT's layers rebuild the face or react, so their saturation is unsure, and a real face may go on reacting.", "rev-vdW-DF2": 698.0, "r²SCAN+rVV10": 573.0, "optB88-vdW": 623.0}, {"member": "(CH3)3CNH2", "note": "None up to 923 K in rev-vdW-DF2, r²SCAN+rVV10, optB88-vdW and RPBE. As the precursor lands, a ligand already lets go of much of its hold on the metal, so its binding includes that, and its first barriers aren't those of the whole molecule. Whether a search finds such a form is partly chance, and can make similar precursors' binding differ by over 2 eV. The precursor's carbon has no sink in the model's main runs, so any that stays shuts the face, and limits the growth by assumption. A lack of deposition by the precursor alone, or a window's upper end, is therefore no sign that it's stable. In the other limit, if its carbon can also become graphite with no barrier, which may be too easy, the precursor alone first goes on depositing at 400 °C in rev-vdW-DF2. Only bare C atoms and chains become graphite, so any other fragments can jam the face, and delay that by over 100 K."}, {"member": "CH3CH(CH3)OH", "note": "None up to 923 K in RPBE. At 475 °C rev-vdW-DF2 favours solid C after Cu(P(CH3)3)Cp, by 1.59 eV an atom. The model keeps such atoms on top, for another dose to remove, so a real film may be less pure, or that solid. As the precursor lands, a ligand already lets go of much of its hold on the metal, so its binding includes that, and its first barriers aren't those of the whole molecule. Whether a search finds such a form is partly chance, and can make similar precursors' binding differ by over 2 eV. The precursor's carbon has no sink in the model's main runs, so any that stays shuts the face, and limits the growth by assumption. A lack of deposition by the precursor alone, or a window's upper end, is therefore no sign that it's stable. In the other limit, if its carbon can also become graphite with no barrier, which may be too easy, the precursor alone first goes on depositing at 400 °C in rev-vdW-DF2. Only bare C atoms and chains become graphite, so any other fragments can jam the face, and delay that by over 100 K.", "rev-vdW-DF2": 748.0, "r²SCAN+rVV10": 673.0, "optB88-vdW": 748.0}, {"member": "CH3CH2I and then H2", "note": "None up to 923 K in RPBE. Perhaps lower in rev-vdW-DF2 and r²SCAN+rVV10. With shared crowding, 448 K. At 225 °C rev-vdW-DF2 favours solid C after Cu(P(CH3)3)Cp, by 1.22 eV an atom; and C after CH3CH2I, by 1.26 eV an atom. The model keeps such atoms on top, for another dose to remove, so a real film may be less pure, or that solid. As the precursor lands, a ligand already lets go of much of its hold on the metal, so its binding includes that, and its first barriers aren't those of the whole molecule. Whether a search finds such a form is partly chance, and can make similar precursors' binding differ by over 2 eV. The precursor's carbon has no sink in the model's main runs, so any that stays shuts the face, and limits the growth by assumption. A lack of deposition by the precursor alone, or a window's upper end, is therefore no sign that it's stable. In the other limit, if its carbon can also become graphite with no barrier, which may be too easy, the precursor alone first goes on depositing at 400 °C in rev-vdW-DF2. Only bare C atoms and chains become graphite, so any other fragments can jam the face, and delay that by over 100 K. Up to 400 °C the film is etched as CuI in only some functionals (375 to 400 °C in RPBE), so that may be their error. At 375 °C that gas's vapour pressure is about 1e-5 Pa in rev-vdW-DF2, 1e-8 Pa in r²SCAN+rVV10, 1e-5 Pa in optB88-vdW and 1e2 Pa in RPBE.", "rev-vdW-DF2": 323.0, "r²SCAN+rVV10": 323.0, "optB88-vdW": 398.0}, {"member": "CH3CH2OH", "note": "None up to 923 K in RPBE. At 500 °C rev-vdW-DF2 favours solid C after Cu(P(CH3)3)Cp, by 1.58 eV an atom. The model keeps such atoms on top, for another dose to remove, so a real film may be less pure, or that solid. As the precursor lands, a ligand already lets go of much of its hold on the metal, so its binding includes that, and its first barriers aren't those of the whole molecule. Whether a search finds such a form is partly chance, and can make similar precursors' binding differ by over 2 eV. The precursor's carbon has no sink in the model's main runs, so any that stays shuts the face, and limits the growth by assumption. A lack of deposition by the precursor alone, or a window's upper end, is therefore no sign that it's stable. In the other limit, if its carbon can also become graphite with no barrier, which may be too easy, the precursor alone first goes on depositing at 400 °C in rev-vdW-DF2. Only bare C atoms and chains become graphite, so any other fragments can jam the face, and delay that by over 100 K. ", "rev-vdW-DF2": 773.0, "r²SCAN+rVV10": 673.0, "optB88-vdW": 748.0}, {"member": "H2", "note": "None up to 923 K in RPBE. Perhaps lower in rev-vdW-DF2 and r²SCAN+rVV10. With shared crowding, 448 K. At 225 °C rev-vdW-DF2 favours solid C after Cu(P(CH3)3)Cp, by 1.22 eV an atom. The model keeps such atoms on top, for another dose to remove, so a real film may be less pure, or that solid. As the precursor lands, a ligand already lets go of much of its hold on the metal, so its binding includes that, and its first barriers aren't those of the whole molecule. Whether a search finds such a form is partly chance, and can make similar precursors' binding differ by over 2 eV. The precursor's carbon has no sink in the model's main runs, so any that stays shuts the face, and limits the growth by assumption. A lack of deposition by the precursor alone, or a window's upper end, is therefore no sign that it's stable. In the other limit, if its carbon can also become graphite with no barrier, which may be too easy, the precursor alone first goes on depositing at 400 °C in rev-vdW-DF2. Only bare C atoms and chains become graphite, so any other fragments can jam the face, and delay that by over 100 K.", "rev-vdW-DF2": 323.0, "r²SCAN+rVV10": 323.0, "optB88-vdW": 398.0}, {"member": "H2O", "note": "None up to 923 K in RPBE. The cycles already deposit from 648 K in rev-vdW-DF2 (solid C), 623 K in r²SCAN+rVV10 (solid C) and 648 K in optB88-vdW (solid C), and only the favouring of that solid keeps this from counting. How much of it would form wasn't calculated. As the precursor lands, a ligand already lets go of much of its hold on the metal, so its binding includes that, and its first barriers aren't those of the whole molecule. Whether a search finds such a form is partly chance, and can make similar precursors' binding differ by over 2 eV. The precursor's carbon has no sink in the model's main runs, so any that stays shuts the face, and limits the growth by assumption. A lack of deposition by the precursor alone, or a window's upper end, is therefore no sign that it's stable. In the other limit, if its carbon can also become graphite with no barrier, which may be too easy, the precursor alone first goes on depositing at 400 °C in rev-vdW-DF2. Only bare C atoms and chains become graphite, so any other fragments can jam the face, and delay that by over 100 K. Near or below the simulated amounts of O*, DFT's layers rebuild the face or react, so their saturation is unsure, and a real face may go on reacting.", "rev-vdW-DF2": 698.0, "r²SCAN+rVV10": 673.0, "optB88-vdW": 723.0}, {"member": "H2O2", "note": "None up to 923 K in RPBE. The cycles already deposit from 423 K in rev-vdW-DF2 (solid C), 423 K in r²SCAN+rVV10 (solid C) and 423 K in optB88-vdW (solid C), and only the favouring of that solid keeps this from counting. How much of it would form wasn't calculated. At 300 °C rev-vdW-DF2 favours solid C after Cu(P(CH3)3)Cp, by 1.86 eV an atom; and CuO after H2O2, by 0.28 eV an atom. The model keeps such atoms on top, for another dose to remove, so a real film may be less pure, or that solid. As the precursor lands, a ligand already lets go of much of its hold on the metal, so its binding includes that, and its first barriers aren't those of the whole molecule. Whether a search finds such a form is partly chance, and can make similar precursors' binding differ by over 2 eV. The precursor's carbon has no sink in the model's main runs, so any that stays shuts the face, and limits the growth by assumption. A lack of deposition by the precursor alone, or a window's upper end, is therefore no sign that it's stable. In the other limit, if its carbon can also become graphite with no barrier, which may be too easy, the precursor alone first goes on depositing at 400 °C in rev-vdW-DF2. Only bare C atoms and chains become graphite, so any other fragments can jam the face, and delay that by over 100 K. Near or below the simulated amounts of O*, DFT's layers rebuild the face or react, so their saturation is unsure, and a real face may go on reacting.", "rev-vdW-DF2": 473.0, "r²SCAN+rVV10": 523.0, "optB88-vdW": 498.0}, {"member": "HCHO", "note": "None up to 923 K in RPBE. At 425 °C rev-vdW-DF2 favours solid C after Cu(P(CH3)3)Cp, by 1.59 eV an atom. The model keeps such atoms on top, for another dose to remove, so a real film may be less pure, or that solid. As the precursor lands, a ligand already lets go of much of its hold on the metal, so its binding includes that, and its first barriers aren't those of the whole molecule. Whether a search finds such a form is partly chance, and can make similar precursors' binding differ by over 2 eV. The precursor's carbon has no sink in the model's main runs, so any that stays shuts the face, and limits the growth by assumption. A lack of deposition by the precursor alone, or a window's upper end, is therefore no sign that it's stable. In the other limit, if its carbon can also become graphite with no barrier, which may be too easy, the precursor alone first goes on depositing at 400 °C in rev-vdW-DF2. Only bare C atoms and chains become graphite, so any other fragments can jam the face, and delay that by over 100 K.", "rev-vdW-DF2": 698.0, "r²SCAN+rVV10": 598.0, "optB88-vdW": 723.0}, {"member": "HCOOH", "note": "None up to 923 K in RPBE. Perhaps lower in r²SCAN+rVV10. With shared crowding, 523 K. At 275 °C rev-vdW-DF2 favours solid C after Cu(P(CH3)3)Cp, by 1.31 eV an atom. The model keeps such atoms on top, for another dose to remove, so a real film may be less pure, or that solid. As the precursor lands, a ligand already lets go of much of its hold on the metal, so its binding includes that, and its first barriers aren't those of the whole molecule. Whether a search finds such a form is partly chance, and can make similar precursors' binding differ by over 2 eV. The precursor's carbon has no sink in the model's main runs, so any that stays shuts the face, and limits the growth by assumption. A lack of deposition by the precursor alone, or a window's upper end, is therefore no sign that it's stable. In the other limit, if its carbon can also become graphite with no barrier, which may be too easy, the precursor alone first goes on depositing at 400 °C in rev-vdW-DF2. Only bare C atoms and chains become graphite, so any other fragments can jam the face, and delay that by over 100 K.", "rev-vdW-DF2": 423.0, "r²SCAN+rVV10": 323.0, "optB88-vdW": 398.0}, {"member": "HI and then H2", "note": "None up to 923 K in RPBE. Perhaps lower in rev-vdW-DF2. With shared crowding, 623 K. The cycles already deposit from 323 K in r²SCAN+rVV10 (solid CuI) and 348 K in optB88-vdW (solid CuI), and only the favouring of that solid keeps this from counting. How much of it would form wasn't calculated. At 225 °C rev-vdW-DF2 favours solid C after Cu(P(CH3)3)Cp, by 1.22 eV an atom. The model keeps such atoms on top, for another dose to remove, so a real film may be less pure, or that solid. As the precursor lands, a ligand already lets go of much of its hold on the metal, so its binding includes that, and its first barriers aren't those of the whole molecule. Whether a search finds such a form is partly chance, and can make similar precursors' binding differ by over 2 eV. The precursor's carbon has no sink in the model's main runs, so any that stays shuts the face, and limits the growth by assumption. A lack of deposition by the precursor alone, or a window's upper end, is therefore no sign that it's stable. In the other limit, if its carbon can also become graphite with no barrier, which may be too easy, the precursor alone first goes on depositing at 400 °C in rev-vdW-DF2. Only bare C atoms and chains become graphite, so any other fragments can jam the face, and delay that by over 100 K. Up to 400 °C the film is etched as CuI in only some functionals (250 to 400 °C in RPBE), so that may be their error. At 250 °C that gas's vapour pressure is about 1e-9 Pa in rev-vdW-DF2, 1e-13 Pa in r²SCAN+rVV10, 1e-9 Pa in optB88-vdW and 1e-1 Pa in RPBE.", "rev-vdW-DF2": 323.0, "r²SCAN+rVV10": 373.0, "optB88-vdW": 373.0}, {"member": "N2H4", "note": "None up to 923 K in RPBE. The cycles already deposit from 473 K in rev-vdW-DF2 (solid Cu3N) and 448 K in optB88-vdW (solid Cu3N), and only the favouring of that solid keeps this from counting. How much of it would form wasn't calculated. At 325 °C rev-vdW-DF2 favours solid C after Cu(P(CH3)3)Cp, by 1.16 eV an atom; and Cu3N (which is unstable to its elements at 300 °C, and so stands for an impure film) after N2H4, by 0.04 eV an atom. The model keeps such atoms on top, for another dose to remove, so a real film may be less pure, or that solid. As the precursor lands, a ligand already lets go of much of its hold on the metal, so its binding includes that, and its first barriers aren't those of the whole molecule. Whether a search finds such a form is partly chance, and can make similar precursors' binding differ by over 2 eV. The precursor's carbon has no sink in the model's main runs, so any that stays shuts the face, and limits the growth by assumption. A lack of deposition by the precursor alone, or a window's upper end, is therefore no sign that it's stable. In the other limit, if its carbon can also become graphite with no barrier, which may be too easy, the precursor alone first goes on depositing at 400 °C in rev-vdW-DF2. Only bare C atoms and chains become graphite, so any other fragments can jam the face, and delay that by over 100 K. Near or below the simulated amounts of NH* and N*, DFT's layers rebuild the face or react, so their saturation is unsure, and a real face may go on reacting.", "rev-vdW-DF2": 498.0, "r²SCAN+rVV10": 498.0, "optB88-vdW": 598.0}, {"member": "N2O", "note": "None up to 923 K in RPBE. The cycles already deposit from 423 K in rev-vdW-DF2 (solid C), 473 K in r²SCAN+rVV10 (solid C) and 423 K in optB88-vdW (solid C), and only the favouring of that solid keeps this from counting. How much of it would form wasn't calculated. At 325 °C rev-vdW-DF2 favours solid C after Cu(P(CH3)3)Cp, by 1.79 eV an atom; and Cu2O after N2O, by 0.05 eV an atom. The model keeps such atoms on top, for another dose to remove, so a real film may be less pure, or that solid. As the precursor lands, a ligand already lets go of much of its hold on the metal, so its binding includes that, and its first barriers aren't those of the whole molecule. Whether a search finds such a form is partly chance, and can make similar precursors' binding differ by over 2 eV. The precursor's carbon has no sink in the model's main runs, so any that stays shuts the face, and limits the growth by assumption. A lack of deposition by the precursor alone, or a window's upper end, is therefore no sign that it's stable. In the other limit, if its carbon can also become graphite with no barrier, which may be too easy, the precursor alone first goes on depositing at 400 °C in rev-vdW-DF2. Only bare C atoms and chains become graphite, so any other fragments can jam the face, and delay that by over 100 K. Near or below the simulated amounts of O*, DFT's layers rebuild the face or react, so their saturation is unsure, and a real face may go on reacting.", "rev-vdW-DF2": 523.0, "r²SCAN+rVV10": 598.0, "optB88-vdW": 523.0}, {"member": "NH3", "note": "None up to 923 K in RPBE. With shared crowding, 673 K. The cycles already deposit from 523 K in rev-vdW-DF2 (solid C), 498 K in r²SCAN+rVV10 (solid C) and 548 K in optB88-vdW (solid C), and only the favouring of that solid keeps this from counting. How much of it would form wasn't calculated. At 375 °C rev-vdW-DF2 favours solid C after Cu(P(CH3)3)Cp, by 1.42 eV an atom. The model keeps such atoms on top, for another dose to remove, so a real film may be less pure, or that solid. As the precursor lands, a ligand already lets go of much of its hold on the metal, so its binding includes that, and its first barriers aren't those of the whole molecule. Whether a search finds such a form is partly chance, and can make similar precursors' binding differ by over 2 eV. The precursor's carbon has no sink in the model's main runs, so any that stays shuts the face, and limits the growth by assumption. A lack of deposition by the precursor alone, or a window's upper end, is therefore no sign that it's stable. In the other limit, if its carbon can also become graphite with no barrier, which may be too easy, the precursor alone first goes on depositing at 400 °C in rev-vdW-DF2. Only bare C atoms and chains become graphite, so any other fragments can jam the face, and delay that by over 100 K.", "rev-vdW-DF2": 548.0, "r²SCAN+rVV10": 648.0, "optB88-vdW": 673.0}, {"member": "NH3 and then H2", "note": "None up to 923 K in RPBE. Perhaps lower in rev-vdW-DF2 and r²SCAN+rVV10. With shared crowding, 448 K. At 225 °C rev-vdW-DF2 favours solid C after Cu(P(CH3)3)Cp, by 1.22 eV an atom; and C after NH3, by 1.27 eV an atom. The model keeps such atoms on top, for another dose to remove, so a real film may be less pure, or that solid. As the precursor lands, a ligand already lets go of much of its hold on the metal, so its binding includes that, and its first barriers aren't those of the whole molecule. Whether a search finds such a form is partly chance, and can make similar precursors' binding differ by over 2 eV. The precursor's carbon has no sink in the model's main runs, so any that stays shuts the face, and limits the growth by assumption. A lack of deposition by the precursor alone, or a window's upper end, is therefore no sign that it's stable. In the other limit, if its carbon can also become graphite with no barrier, which may be too easy, the precursor alone first goes on depositing at 400 °C in rev-vdW-DF2. Only bare C atoms and chains become graphite, so any other fragments can jam the face, and delay that by over 100 K.", "rev-vdW-DF2": 323.0, "r²SCAN+rVV10": 323.0, "optB88-vdW": 398.0}, {"member": "O2", "note": "None up to 923 K in RPBE. With shared crowding, 698 K. The cycles already deposit from 398 K in rev-vdW-DF2 (solid C), 423 K in r²SCAN+rVV10 (solid C) and 423 K in optB88-vdW (solid C), and only the favouring of that solid keeps this from counting. How much of it would form wasn't calculated. At 300 °C rev-vdW-DF2 favours solid C after Cu(P(CH3)3)Cp, by 1.86 eV an atom; and CuO after O2, by 0.33 eV an atom. The model keeps such atoms on top, for another dose to remove, so a real film may be less pure, or that solid. With O2 or O3 alone, all 12 checked published processes of Co, Cu, Ni and W gave oxides, which can't grow in these cycles, so the growth of metallic Cu is probably false. As the precursor lands, a ligand already lets go of much of its hold on the metal, so its binding includes that, and its first barriers aren't those of the whole molecule. Whether a search finds such a form is partly chance, and can make similar precursors' binding differ by over 2 eV. The precursor's carbon has no sink in the model's main runs, so any that stays shuts the face, and limits the growth by assumption. A lack of deposition by the precursor alone, or a window's upper end, is therefore no sign that it's stable. In the other limit, if its carbon can also become graphite with no barrier, which may be too easy, the precursor alone first goes on depositing at 400 °C in rev-vdW-DF2. Only bare C atoms and chains become graphite, so any other fragments can jam the face, and delay that by over 100 K. Near or below the simulated amounts of O*, DFT's layers rebuild the face or react, so their saturation is unsure, and a real face may go on reacting.", "rev-vdW-DF2": 473.0, "r²SCAN+rVV10": 498.0, "optB88-vdW": 473.0}, {"member": "O2 and then H2", "note": "None up to 923 K in RPBE. With shared crowding, 648 K. The cycles already deposit from 423 K in rev-vdW-DF2 (solid C), 323 K in r²SCAN+rVV10 (solid C) and 398 K in optB88-vdW (solid C), and only the favouring of that solid keeps this from counting. How much of it would form wasn't calculated. At 300 °C rev-vdW-DF2 favours solid C after Cu(P(CH3)3)Cp, by 1.37 eV an atom; and CuO after O2, by 0.33 eV an atom. The model keeps such atoms on top, for another dose to remove, so a real film may be less pure, or that solid. As the precursor lands, a ligand already lets go of much of its hold on the metal, so its binding includes that, and its first barriers aren't those of the whole molecule. Whether a search finds such a form is partly chance, and can make similar precursors' binding differ by over 2 eV. The precursor's carbon has no sink in the model's main runs, so any that stays shuts the face, and limits the growth by assumption. A lack of deposition by the precursor alone, or a window's upper end, is therefore no sign that it's stable. In the other limit, if its carbon can also become graphite with no barrier, which may be too easy, the precursor alone first goes on depositing at 400 °C in rev-vdW-DF2. Only bare C atoms and chains become graphite, so any other fragments can jam the face, and delay that by over 100 K. Near or below the simulated amounts of O*, DFT's layers rebuild the face or react, so their saturation is unsure, and a real face may go on reacting.", "rev-vdW-DF2": 448.0, "r²SCAN+rVV10": 423.0, "optB88-vdW": 473.0}, {"member": "O2 and then NH3", "note": "None up to 923 K in RPBE. The cycles already deposit from 423 K in rev-vdW-DF2 (solid C), 423 K in r²SCAN+rVV10 (solid C) and 398 K in optB88-vdW (solid C), and only the favouring of that solid keeps this from counting. How much of it would form wasn't calculated. At 350 °C rev-vdW-DF2 favours solid C after Cu(P(CH3)3)Cp, by 1.35 eV an atom; and CuO after O2, by 0.30 eV an atom. The model keeps such atoms on top, for another dose to remove, so a real film may be less pure, or that solid. As the precursor lands, a ligand already lets go of much of its hold on the metal, so its binding includes that, and its first barriers aren't those of the whole molecule. Whether a search finds such a form is partly chance, and can make similar precursors' binding differ by over 2 eV. The precursor's carbon has no sink in the model's main runs, so any that stays shuts the face, and limits the growth by assumption. A lack of deposition by the precursor alone, or a window's upper end, is therefore no sign that it's stable. In the other limit, if its carbon can also become graphite with no barrier, which may be too easy, the precursor alone first goes on depositing at 400 °C in rev-vdW-DF2. Only bare C atoms and chains become graphite, so any other fragments can jam the face, and delay that by over 100 K. Near or below the simulated amounts of CN*, NH* and O*, DFT's layers rebuild the face or react, so their saturation is unsure, and a real face may go on reacting.", "rev-vdW-DF2": 473.0, "r²SCAN+rVV10": 573.0, "optB88-vdW": 498.0}, {"member": "O3", "note": "None up to 923 K in RPBE. With shared crowding, 698 K. The cycles already deposit from 398 K in rev-vdW-DF2 (solid C), 423 K in r²SCAN+rVV10 (solid C) and 398 K in optB88-vdW (solid C), and only the favouring of that solid keeps this from counting. How much of it would form wasn't calculated. At 300 °C rev-vdW-DF2 favours solid C after Cu(P(CH3)3)Cp, by 1.86 eV an atom; and CuO after O3, by 0.81 eV an atom. The model keeps such atoms on top, for another dose to remove, so a real film may be less pure, or that solid. With O2 or O3 alone, all 12 checked published processes of Co, Cu, Ni and W gave oxides, which can't grow in these cycles, so the growth of metallic Cu is probably false. As the precursor lands, a ligand already lets go of much of its hold on the metal, so its binding includes that, and its first barriers aren't those of the whole molecule. Whether a search finds such a form is partly chance, and can make similar precursors' binding differ by over 2 eV. The precursor's carbon has no sink in the model's main runs, so any that stays shuts the face, and limits the growth by assumption. A lack of deposition by the precursor alone, or a window's upper end, is therefore no sign that it's stable. In the other limit, if its carbon can also become graphite with no barrier, which may be too easy, the precursor alone first goes on depositing at 400 °C in rev-vdW-DF2. Only bare C atoms and chains become graphite, so any other fragments can jam the face, and delay that by over 100 K. CuO leaves as fast as its vapour pressure in the model allows at 600 to 650 °C in RPBE. That rate is an upper bound, and the pressure can be several powers of ten off, so any etching, onset or end of growth there is unsure. Near or below the simulated amounts of O*, DFT's layers rebuild the face or react, so their saturation is unsure, and a real face may go on reacting.", "rev-vdW-DF2": 473.0, "r²SCAN+rVV10": 498.0, "optB88-vdW": 473.0}, {"member": "O3 and then H2", "note": "None up to 923 K in RPBE. With shared crowding, 648 K. The cycles already deposit from 423 K in rev-vdW-DF2 (solid C), 398 K in r²SCAN+rVV10 (solid C) and 398 K in optB88-vdW (solid C), and only the favouring of that solid keeps this from counting. How much of it would form wasn't calculated. At 300 °C rev-vdW-DF2 favours solid C after Cu(P(CH3)3)Cp, by 1.37 eV an atom; and CuO after O3, by 0.81 eV an atom. The model keeps such atoms on top, for another dose to remove, so a real film may be less pure, or that solid. As the precursor lands, a ligand already lets go of much of its hold on the metal, so its binding includes that, and its first barriers aren't those of the whole molecule. Whether a search finds such a form is partly chance, and can make similar precursors' binding differ by over 2 eV. The precursor's carbon has no sink in the model's main runs, so any that stays shuts the face, and limits the growth by assumption. A lack of deposition by the precursor alone, or a window's upper end, is therefore no sign that it's stable. In the other limit, if its carbon can also become graphite with no barrier, which may be too easy, the precursor alone first goes on depositing at 400 °C in rev-vdW-DF2. Only bare C atoms and chains become graphite, so any other fragments can jam the face, and delay that by over 100 K. CuO leaves as fast as its vapour pressure in the model allows at 600 to 650 °C in RPBE. That rate is an upper bound, and the pressure can be several powers of ten off, so any etching, onset or end of growth there is unsure. Near or below the simulated amounts of O*, DFT's layers rebuild the face or react, so their saturation is unsure, and a real face may go on reacting.", "rev-vdW-DF2": 448.0, "r²SCAN+rVV10": 448.0, "optB88-vdW": 473.0}, {"member": "chd", "note": "None up to 923 K in RPBE. With shared crowding, 648 K. The cycles already deposit from 698 K in optB88-vdW (solid C), and only the favouring of that solid keeps this from counting. How much of it would form wasn't calculated. At 375 °C rev-vdW-DF2 favours solid C after Cu(P(CH3)3)Cp, by 1.43 eV an atom. The model keeps such atoms on top, for another dose to remove, so a real film may be less pure, or that solid. As the precursor lands, a ligand already lets go of much of its hold on the metal, so its binding includes that, and its first barriers aren't those of the whole molecule. Whether a search finds such a form is partly chance, and can make similar precursors' binding differ by over 2 eV. The precursor's carbon has no sink in the model's main runs, so any that stays shuts the face, and limits the growth by assumption. A lack of deposition by the precursor alone, or a window's upper end, is therefore no sign that it's stable. In the other limit, if its carbon can also become graphite with no barrier, which may be too easy, the precursor alone first goes on depositing at 400 °C in rev-vdW-DF2. Only bare C atoms and chains become graphite, so any other fragments can jam the face, and delay that by over 100 K.", "rev-vdW-DF2": 623.0, "r²SCAN+rVV10": 573.0, "optB88-vdW": 723.0}], "agreement": {"margin": 25.0, "all methods": {"on_each_member's_sign": {"agree": 20, "disagree": 0}, "on_each_pair's_order": {"agree": 129, "disagree": 7, "too_close_to_tell": 54}}, "r²SCAN+rVV10 against rev-vdW-DF2": {"on_each_member's_sign": {"agree": 20, "disagree": 0}, "on_each_pair's_order": {"agree": 136, "disagree": 4, "too_close_to_tell": 50}, "mean_difference": -8.75, "mean_absolute_difference_as_percent_of_the_mean_size": 9.9, "mean_absolute_difference_in_changes_between_members_as_percent_of_their_mean_size": 46.3}, "optB88-vdW against rev-vdW-DF2": {"on_each_member's_sign": {"agree": 20, "disagree": 0}, "on_each_pair's_order": {"agree": 140, "disagree": 2, "too_close_to_tell": 48}, "mean_difference": 31.2, "mean_absolute_difference_as_percent_of_the_mean_size": 8.5, "mean_absolute_difference_in_changes_between_members_as_percent_of_their_mean_size": 33.3}}}, {"quantity": "the width of the film's window of self-limited growth up to 400 °C, in K (25 for each temperature in it)", "methods_and_checks": ["Our own mean-field simulations of thermal ALD on one face of the film, every 25 °C from 50 to 650 °C, with rate constants from plane-wave DFT: rev-vdW-DF2's structures and vibrations, and each functional's single points. Doses are 10 Pa of the precursor for 2 s and 100 Pa of each co-reactant for 10 s. optB88-vdW is close kin to rev-vdW-DF2, and RPBE has no dispersion, which can give a molecule a false barrier to landing. The model has only the film's own surface and buries free carbon only where a quantity says so, so it can miss the decomposition that ends a real window. It assumes that by-products never return, so that an uphill cycle can run, that a dose of Si or B limits itself, and that just one layer of a compound film can react in a cycle, and mixes freely. It also assumes that H and a co-reactant's own species don't crowd the precursor's, though in DFT's layers they do. Many windows rest on that, so a note gives rev-vdW-DF2's value with shared crowding where it differs. Each cycle has its own list of steps, whose choice can change a carbon-bearing precursor's growth hundreds of times, and decide whether there is any. A full layer can jam, since a step's products need their whole size in it, which can give a false lack of growth. Growth can be very sensitive to those sizes: making one residue 7% smaller cut one cycle's a hundredfold, and giving fragments that differ only in H their own sizes, in place of one, moved some onsets by over 200 K, in several functionals alike. Growth counts as the film's where it's near its composition, the precursor doesn't go on depositing with its residues, and no one foreign solid stays favoured, with over one atom a nm² of its foreign elements on the face, through all the doses (in unlimited growth, the precursor's) of the last cycle, or of most of the last ones where they swing. One usually is after some dose, so a real film may be impure. Growth doesn't count as self-limited where a longer dose of the precursor, or of a co-reactant with Al or Zn, was found to raise the deposit steeply, to several layers. All four functionals put every checked deposition from a halide, a carbonyl or RuO4 too far uphill, by about half of its enthalpy's mean size, so a lack of growth, or etching, may be false even where they agree. This model missed our pass mark against published processes (70% of each outcome right, and temperatures within 50 K, better than guessing their median and 75% in order). So did an earlier version, whose cases guided its changes. It ran at its own doses, on flat faces, and is fitted to no case, but wasn't built blind to any. Growth counted, self-limited or not, at any temperature that the paper tried, unless one foreign solid stayed favoured. The figures are rev-vdW-DF2's. Its new cases are too few for a pass. Of 6 processes that grew the metal, it grew it in 3, but all of those are just old cases with one more dose. In 6 that grew an oxide or a nitride, it grew no metal, but nothing else either. For 7 precursors, its temperatures of decomposition were a mean 219 K from the published ones (42% of the absolute temperature; +162 K with its sign), or 120 K (23%; +40 K) if their carbon can become graphite, against 85 K for guessing their median. Many of the published ones are only upper bounds, and one is disputed. On the old cases, which are no test of the changes, it grew the metal in 19 of the 24 that did (RPBE in 4, and rev-vdW-DF2 in 2 if every adsorbate crowds every other), and wrongly in 3 of the 11 that didn't. It was off by 78 K (16%; +58 K) in 18 lowest reported temperatures of growth, against 47 K for guessing, and by 267 K (50%; +255 K) in 8 of decomposition, or 126 K (24%; +37 K) with graphite, against 86 K. Temperatures outside 50 to 650 °C count as those ends, and without graphite 9 of the 15 precursors didn't decompose below 650 °C. Most of the processes that grew the metal burn the ligands of Ru, Rh or Ir, and none confirms the model's growth from a chloride, or of a silicide or an aluminide. The model also missed our pass mark on published processes for Co, Cu, Ni, Pt, W and four nitrides, with no silicide or aluminide among them. They were listed beforehand, but the model was then changed after runs on closely related cycles, and a few weren't calculated. In rev-vdW-DF2 it grew the metal in 13 of 15 that did (7 if every adsorbate crowds every other, and 4 in RPBE), though two of those were only a Cu precursor's own decomposition. The count stayed at 13 until more of nitrogen's steps were added, which made it 14, but that came after these results had been seen, so the gain is no test. It grew the metal in just 2 of 12 more that had been set aside as poorer tests. It grew a conducting nitride in 2 of 10 that did, and only from 450 °C. Of 28 that gave an oxide, another nitride or nothing, it wrongly grew the conductor in 11 (4 with that crowding), and nothing in 14. With O₂ or O₃ as the only co-reactant, all 12 processes of Co, Cu, Ni and W really gave oxides, but it gave the metal in 7. It was off by a mean 122 K (23% of the absolute temperature; +89 K with its sign) in 11 lowest reported temperatures of growth, most of all on the nitrides, against 79 K for guessing their median. In 11 temperatures of decomposition, many only bounds and none on Cu or Ni, it was off by 264 K (51%; +264 K), or 135 K (26%; +84 K) with graphite, against 66 K. Those figures count as 650 °C the 2 that didn't grow below that, and the 7 that didn't decompose (1 with graphite)."], "members": [{"member": "(CH3)2NNH2", "note": "With shared crowding, 75 K. As the precursor lands, a ligand already lets go of much of its hold on the metal, so its binding includes that, and its first barriers aren't those of the whole molecule. Whether a search finds such a form is partly chance, and can make similar precursors' binding differ by over 2 eV. The precursor's carbon has no sink in the model's main runs, so any that stays shuts the face, and limits the growth by assumption. A lack of deposition by the precursor alone, or a window's upper end, is therefore no sign that it's stable. In the other limit, if its carbon can also become graphite with no barrier, which may be too easy, the precursor alone first goes on depositing at 400 °C in rev-vdW-DF2. Only bare C atoms and chains become graphite, so any other fragments can jam the face, and delay that by over 100 K. Near or below the simulated amounts of N*, DFT's layers rebuild the face or react, so their saturation is unsure, and a real face may go on reacting.", "rev-vdW-DF2": 0.0, "r²SCAN+rVV10": 25.0, "optB88-vdW": 75.0, "RPBE": 0.0}, {"member": "(CH3)3CNH2", "note": "As the precursor lands, a ligand already lets go of much of its hold on the metal, so its binding includes that, and its first barriers aren't those of the whole molecule. Whether a search finds such a form is partly chance, and can make similar precursors' binding differ by over 2 eV. The precursor's carbon has no sink in the model's main runs, so any that stays shuts the face, and limits the growth by assumption. A lack of deposition by the precursor alone, or a window's upper end, is therefore no sign that it's stable. In the other limit, if its carbon can also become graphite with no barrier, which may be too easy, the precursor alone first goes on depositing at 400 °C in rev-vdW-DF2. Only bare C atoms and chains become graphite, so any other fragments can jam the face, and delay that by over 100 K.", "rev-vdW-DF2": 0.0, "r²SCAN+rVV10": 0.0, "optB88-vdW": 0.0, "RPBE": 0.0}, {"member": "CH3CH(CH3)OH", "note": "As the precursor lands, a ligand already lets go of much of its hold on the metal, so its binding includes that, and its first barriers aren't those of the whole molecule. Whether a search finds such a form is partly chance, and can make similar precursors' binding differ by over 2 eV. The precursor's carbon has no sink in the model's main runs, so any that stays shuts the face, and limits the growth by assumption. A lack of deposition by the precursor alone, or a window's upper end, is therefore no sign that it's stable. In the other limit, if its carbon can also become graphite with no barrier, which may be too easy, the precursor alone first goes on depositing at 400 °C in rev-vdW-DF2. Only bare C atoms and chains become graphite, so any other fragments can jam the face, and delay that by over 100 K.", "rev-vdW-DF2": 0.0, "r²SCAN+rVV10": 25.0, "optB88-vdW": 0.0, "RPBE": 0.0}, {"member": "CH3CH2I and then H2", "note": "With shared crowding, 100 K. At 225 °C rev-vdW-DF2 favours solid C after Cu(P(CH3)3)Cp, by 1.22 eV an atom; and C after CH3CH2I, by 1.26 eV an atom. The model keeps such atoms on top, for another dose to remove, so a real film may be less pure, or that solid. As the precursor lands, a ligand already lets go of much of its hold on the metal, so its binding includes that, and its first barriers aren't those of the whole molecule. Whether a search finds such a form is partly chance, and can make similar precursors' binding differ by over 2 eV. The precursor's carbon has no sink in the model's main runs, so any that stays shuts the face, and limits the growth by assumption. A lack of deposition by the precursor alone, or a window's upper end, is therefore no sign that it's stable. In the other limit, if its carbon can also become graphite with no barrier, which may be too easy, the precursor alone first goes on depositing at 400 °C in rev-vdW-DF2. Only bare C atoms and chains become graphite, so any other fragments can jam the face, and delay that by over 100 K. Up to 400 °C the film is etched as CuI in only some functionals (375 to 400 °C in RPBE), so that may be their error. At 375 °C that gas's vapour pressure is about 1e-5 Pa in rev-vdW-DF2, 1e-8 Pa in r²SCAN+rVV10, 1e-5 Pa in optB88-vdW and 1e2 Pa in RPBE.", "rev-vdW-DF2": 375.0, "r²SCAN+rVV10": 375.0, "optB88-vdW": 300.0, "RPBE": 0.0}, {"member": "CH3CH2OH", "note": "As the precursor lands, a ligand already lets go of much of its hold on the metal, so its binding includes that, and its first barriers aren't those of the whole molecule. Whether a search finds such a form is partly chance, and can make similar precursors' binding differ by over 2 eV. The precursor's carbon has no sink in the model's main runs, so any that stays shuts the face, and limits the growth by assumption. A lack of deposition by the precursor alone, or a window's upper end, is therefore no sign that it's stable. In the other limit, if its carbon can also become graphite with no barrier, which may be too easy, the precursor alone first goes on depositing at 400 °C in rev-vdW-DF2. Only bare C atoms and chains become graphite, so any other fragments can jam the face, and delay that by over 100 K. ", "rev-vdW-DF2": 0.0, "r²SCAN+rVV10": 25.0, "optB88-vdW": 0.0, "RPBE": 0.0}, {"member": "H2", "note": "With shared crowding, 250 K. At 225 °C rev-vdW-DF2 favours solid C after Cu(P(CH3)3)Cp, by 1.22 eV an atom. The model keeps such atoms on top, for another dose to remove, so a real film may be less pure, or that solid. As the precursor lands, a ligand already lets go of much of its hold on the metal, so its binding includes that, and its first barriers aren't those of the whole molecule. Whether a search finds such a form is partly chance, and can make similar precursors' binding differ by over 2 eV. The precursor's carbon has no sink in the model's main runs, so any that stays shuts the face, and limits the growth by assumption. A lack of deposition by the precursor alone, or a window's upper end, is therefore no sign that it's stable. In the other limit, if its carbon can also become graphite with no barrier, which may be too easy, the precursor alone first goes on depositing at 400 °C in rev-vdW-DF2. Only bare C atoms and chains become graphite, so any other fragments can jam the face, and delay that by over 100 K.", "rev-vdW-DF2": 375.0, "r²SCAN+rVV10": 375.0, "optB88-vdW": 300.0, "RPBE": 0.0}, {"member": "H2O", "note": "As the precursor lands, a ligand already lets go of much of its hold on the metal, so its binding includes that, and its first barriers aren't those of the whole molecule. Whether a search finds such a form is partly chance, and can make similar precursors' binding differ by over 2 eV. The precursor's carbon has no sink in the model's main runs, so any that stays shuts the face, and limits the growth by assumption. A lack of deposition by the precursor alone, or a window's upper end, is therefore no sign that it's stable. In the other limit, if its carbon can also become graphite with no barrier, which may be too easy, the precursor alone first goes on depositing at 400 °C in rev-vdW-DF2. Only bare C atoms and chains become graphite, so any other fragments can jam the face, and delay that by over 100 K. Near or below the simulated amounts of O*, DFT's layers rebuild the face or react, so their saturation is unsure, and a real face may go on reacting.", "rev-vdW-DF2": 0.0, "r²SCAN+rVV10": 25.0, "optB88-vdW": 0.0, "RPBE": 0.0}, {"member": "H2O2", "note": "With shared crowding, 25 K. At 300 °C rev-vdW-DF2 favours solid C after Cu(P(CH3)3)Cp, by 1.86 eV an atom; and CuO after H2O2, by 0.28 eV an atom. The model keeps such atoms on top, for another dose to remove, so a real film may be less pure, or that solid. As the precursor lands, a ligand already lets go of much of its hold on the metal, so its binding includes that, and its first barriers aren't those of the whole molecule. Whether a search finds such a form is partly chance, and can make similar precursors' binding differ by over 2 eV. The precursor's carbon has no sink in the model's main runs, so any that stays shuts the face, and limits the growth by assumption. A lack of deposition by the precursor alone, or a window's upper end, is therefore no sign that it's stable. In the other limit, if its carbon can also become graphite with no barrier, which may be too easy, the precursor alone first goes on depositing at 400 °C in rev-vdW-DF2. Only bare C atoms and chains become graphite, so any other fragments can jam the face, and delay that by over 100 K. Near or below the simulated amounts of O*, DFT's layers rebuild the face or react, so their saturation is unsure, and a real face may go on reacting.", "rev-vdW-DF2": 225.0, "r²SCAN+rVV10": 175.0, "optB88-vdW": 200.0, "RPBE": 0.0}, {"member": "HCHO", "note": "As the precursor lands, a ligand already lets go of much of its hold on the metal, so its binding includes that, and its first barriers aren't those of the whole molecule. Whether a search finds such a form is partly chance, and can make similar precursors' binding differ by over 2 eV. The precursor's carbon has no sink in the model's main runs, so any that stays shuts the face, and limits the growth by assumption. A lack of deposition by the precursor alone, or a window's upper end, is therefore no sign that it's stable. In the other limit, if its carbon can also become graphite with no barrier, which may be too easy, the precursor alone first goes on depositing at 400 °C in rev-vdW-DF2. Only bare C atoms and chains become graphite, so any other fragments can jam the face, and delay that by over 100 K.", "rev-vdW-DF2": 0.0, "r²SCAN+rVV10": 100.0, "optB88-vdW": 0.0, "RPBE": 0.0}, {"member": "HCOOH", "note": "With shared crowding, 175 K. At 275 °C rev-vdW-DF2 favours solid C after Cu(P(CH3)3)Cp, by 1.31 eV an atom. The model keeps such atoms on top, for another dose to remove, so a real film may be less pure, or that solid. As the precursor lands, a ligand already lets go of much of its hold on the metal, so its binding includes that, and its first barriers aren't those of the whole molecule. Whether a search finds such a form is partly chance, and can make similar precursors' binding differ by over 2 eV. The precursor's carbon has no sink in the model's main runs, so any that stays shuts the face, and limits the growth by assumption. A lack of deposition by the precursor alone, or a window's upper end, is therefore no sign that it's stable. In the other limit, if its carbon can also become graphite with no barrier, which may be too easy, the precursor alone first goes on depositing at 400 °C in rev-vdW-DF2. Only bare C atoms and chains become graphite, so any other fragments can jam the face, and delay that by over 100 K.", "rev-vdW-DF2": 275.0, "r²SCAN+rVV10": 375.0, "optB88-vdW": 300.0, "RPBE": 0.0}, {"member": "HI and then H2", "note": "With shared crowding, 75 K. At 225 °C rev-vdW-DF2 favours solid C after Cu(P(CH3)3)Cp, by 1.22 eV an atom. The model keeps such atoms on top, for another dose to remove, so a real film may be less pure, or that solid. As the precursor lands, a ligand already lets go of much of its hold on the metal, so its binding includes that, and its first barriers aren't those of the whole molecule. Whether a search finds such a form is partly chance, and can make similar precursors' binding differ by over 2 eV. The precursor's carbon has no sink in the model's main runs, so any that stays shuts the face, and limits the growth by assumption. A lack of deposition by the precursor alone, or a window's upper end, is therefore no sign that it's stable. In the other limit, if its carbon can also become graphite with no barrier, which may be too easy, the precursor alone first goes on depositing at 400 °C in rev-vdW-DF2. Only bare C atoms and chains become graphite, so any other fragments can jam the face, and delay that by over 100 K. Up to 400 °C the film is etched as CuI in only some functionals (250 to 400 °C in RPBE), so that may be their error. At 250 °C that gas's vapour pressure is about 1e-9 Pa in rev-vdW-DF2, 1e-13 Pa in r²SCAN+rVV10, 1e-9 Pa in optB88-vdW and 1e-1 Pa in RPBE.", "rev-vdW-DF2": 375.0, "r²SCAN+rVV10": 325.0, "optB88-vdW": 325.0, "RPBE": 0.0}, {"member": "N2H4", "note": "With shared crowding, 100 K. At 325 °C rev-vdW-DF2 favours solid C after Cu(P(CH3)3)Cp, by 1.16 eV an atom; and Cu3N (which is unstable to its elements at 300 °C, and so stands for an impure film) after N2H4, by 0.04 eV an atom. The model keeps such atoms on top, for another dose to remove, so a real film may be less pure, or that solid. As the precursor lands, a ligand already lets go of much of its hold on the metal, so its binding includes that, and its first barriers aren't those of the whole molecule. Whether a search finds such a form is partly chance, and can make similar precursors' binding differ by over 2 eV. The precursor's carbon has no sink in the model's main runs, so any that stays shuts the face, and limits the growth by assumption. A lack of deposition by the precursor alone, or a window's upper end, is therefore no sign that it's stable. In the other limit, if its carbon can also become graphite with no barrier, which may be too easy, the precursor alone first goes on depositing at 400 °C in rev-vdW-DF2. Only bare C atoms and chains become graphite, so any other fragments can jam the face, and delay that by over 100 K. Near or below the simulated amounts of NH* and N*, DFT's layers rebuild the face or react, so their saturation is unsure, and a real face may go on reacting.", "rev-vdW-DF2": 200.0, "r²SCAN+rVV10": 25.0, "optB88-vdW": 100.0, "RPBE": 0.0}, {"member": "N2O", "note": "With shared crowding, 150 K. At 325 °C rev-vdW-DF2 favours solid C after Cu(P(CH3)3)Cp, by 1.79 eV an atom; and Cu2O after N2O, by 0.05 eV an atom. The model keeps such atoms on top, for another dose to remove, so a real film may be less pure, or that solid. As the precursor lands, a ligand already lets go of much of its hold on the metal, so its binding includes that, and its first barriers aren't those of the whole molecule. Whether a search finds such a form is partly chance, and can make similar precursors' binding differ by over 2 eV. The precursor's carbon has no sink in the model's main runs, so any that stays shuts the face, and limits the growth by assumption. A lack of deposition by the precursor alone, or a window's upper end, is therefore no sign that it's stable. In the other limit, if its carbon can also become graphite with no barrier, which may be too easy, the precursor alone first goes on depositing at 400 °C in rev-vdW-DF2. Only bare C atoms and chains become graphite, so any other fragments can jam the face, and delay that by over 100 K. Near or below the simulated amounts of O*, DFT's layers rebuild the face or react, so their saturation is unsure, and a real face may go on reacting.", "rev-vdW-DF2": 175.0, "r²SCAN+rVV10": 100.0, "optB88-vdW": 175.0, "RPBE": 0.0}, {"member": "NH3", "note": "With shared crowding, 25 K. At 375 °C rev-vdW-DF2 favours solid C after Cu(P(CH3)3)Cp, by 1.42 eV an atom. The model keeps such atoms on top, for another dose to remove, so a real film may be less pure, or that solid. As the precursor lands, a ligand already lets go of much of its hold on the metal, so its binding includes that, and its first barriers aren't those of the whole molecule. Whether a search finds such a form is partly chance, and can make similar precursors' binding differ by over 2 eV. The precursor's carbon has no sink in the model's main runs, so any that stays shuts the face, and limits the growth by assumption. A lack of deposition by the precursor alone, or a window's upper end, is therefore no sign that it's stable. In the other limit, if its carbon can also become graphite with no barrier, which may be too easy, the precursor alone first goes on depositing at 400 °C in rev-vdW-DF2. Only bare C atoms and chains become graphite, so any other fragments can jam the face, and delay that by over 100 K.", "rev-vdW-DF2": 100.0, "r²SCAN+rVV10": 50.0, "optB88-vdW": 25.0, "RPBE": 0.0}, {"member": "NH3 and then H2", "note": "With shared crowding, 250 K. At 225 °C rev-vdW-DF2 favours solid C after Cu(P(CH3)3)Cp, by 1.22 eV an atom; and C after NH3, by 1.27 eV an atom. The model keeps such atoms on top, for another dose to remove, so a real film may be less pure, or that solid. As the precursor lands, a ligand already lets go of much of its hold on the metal, so its binding includes that, and its first barriers aren't those of the whole molecule. Whether a search finds such a form is partly chance, and can make similar precursors' binding differ by over 2 eV. The precursor's carbon has no sink in the model's main runs, so any that stays shuts the face, and limits the growth by assumption. A lack of deposition by the precursor alone, or a window's upper end, is therefore no sign that it's stable. In the other limit, if its carbon can also become graphite with no barrier, which may be too easy, the precursor alone first goes on depositing at 400 °C in rev-vdW-DF2. Only bare C atoms and chains become graphite, so any other fragments can jam the face, and delay that by over 100 K.", "rev-vdW-DF2": 375.0, "r²SCAN+rVV10": 375.0, "optB88-vdW": 300.0, "RPBE": 0.0}, {"member": "O2", "note": "With shared crowding, 0 K. At 300 °C rev-vdW-DF2 favours solid C after Cu(P(CH3)3)Cp, by 1.86 eV an atom; and CuO after O2, by 0.33 eV an atom. The model keeps such atoms on top, for another dose to remove, so a real film may be less pure, or that solid. With O2 or O3 alone, all 12 checked published processes of Co, Cu, Ni and W gave oxides, which can't grow in these cycles, so the growth of metallic Cu is probably false. As the precursor lands, a ligand already lets go of much of its hold on the metal, so its binding includes that, and its first barriers aren't those of the whole molecule. Whether a search finds such a form is partly chance, and can make similar precursors' binding differ by over 2 eV. The precursor's carbon has no sink in the model's main runs, so any that stays shuts the face, and limits the growth by assumption. A lack of deposition by the precursor alone, or a window's upper end, is therefore no sign that it's stable. In the other limit, if its carbon can also become graphite with no barrier, which may be too easy, the precursor alone first goes on depositing at 400 °C in rev-vdW-DF2. Only bare C atoms and chains become graphite, so any other fragments can jam the face, and delay that by over 100 K. Near or below the simulated amounts of O*, DFT's layers rebuild the face or react, so their saturation is unsure, and a real face may go on reacting.", "rev-vdW-DF2": 225.0, "r²SCAN+rVV10": 200.0, "optB88-vdW": 150.0, "RPBE": 0.0}, {"member": "O2 and then H2", "note": "With shared crowding, 50 K. At 300 °C rev-vdW-DF2 favours solid C after Cu(P(CH3)3)Cp, by 1.37 eV an atom; and CuO after O2, by 0.33 eV an atom. The model keeps such atoms on top, for another dose to remove, so a real film may be less pure, or that solid. As the precursor lands, a ligand already lets go of much of its hold on the metal, so its binding includes that, and its first barriers aren't those of the whole molecule. Whether a search finds such a form is partly chance, and can make similar precursors' binding differ by over 2 eV. The precursor's carbon has no sink in the model's main runs, so any that stays shuts the face, and limits the growth by assumption. A lack of deposition by the precursor alone, or a window's upper end, is therefore no sign that it's stable. In the other limit, if its carbon can also become graphite with no barrier, which may be too easy, the precursor alone first goes on depositing at 400 °C in rev-vdW-DF2. Only bare C atoms and chains become graphite, so any other fragments can jam the face, and delay that by over 100 K. Near or below the simulated amounts of O*, DFT's layers rebuild the face or react, so their saturation is unsure, and a real face may go on reacting.", "rev-vdW-DF2": 250.0, "r²SCAN+rVV10": 275.0, "optB88-vdW": 225.0, "RPBE": 0.0}, {"member": "O2 and then NH3", "note": "At 350 °C rev-vdW-DF2 favours solid C after Cu(P(CH3)3)Cp, by 1.35 eV an atom; and CuO after O2, by 0.30 eV an atom. The model keeps such atoms on top, for another dose to remove, so a real film may be less pure, or that solid. As the precursor lands, a ligand already lets go of much of its hold on the metal, so its binding includes that, and its first barriers aren't those of the whole molecule. Whether a search finds such a form is partly chance, and can make similar precursors' binding differ by over 2 eV. The precursor's carbon has no sink in the model's main runs, so any that stays shuts the face, and limits the growth by assumption. A lack of deposition by the precursor alone, or a window's upper end, is therefore no sign that it's stable. In the other limit, if its carbon can also become graphite with no barrier, which may be too easy, the precursor alone first goes on depositing at 400 °C in rev-vdW-DF2. Only bare C atoms and chains become graphite, so any other fragments can jam the face, and delay that by over 100 K. Near or below the simulated amounts of CN*, NH* and O*, DFT's layers rebuild the face or react, so their saturation is unsure, and a real face may go on reacting.", "rev-vdW-DF2": 150.0, "r²SCAN+rVV10": 125.0, "optB88-vdW": 200.0, "RPBE": 0.0}, {"member": "O3", "note": "With shared crowding, 0 K. At 300 °C rev-vdW-DF2 favours solid C after Cu(P(CH3)3)Cp, by 1.86 eV an atom; and CuO after O3, by 0.81 eV an atom. The model keeps such atoms on top, for another dose to remove, so a real film may be less pure, or that solid. With O2 or O3 alone, all 12 checked published processes of Co, Cu, Ni and W gave oxides, which can't grow in these cycles, so the growth of metallic Cu is probably false. As the precursor lands, a ligand already lets go of much of its hold on the metal, so its binding includes that, and its first barriers aren't those of the whole molecule. Whether a search finds such a form is partly chance, and can make similar precursors' binding differ by over 2 eV. The precursor's carbon has no sink in the model's main runs, so any that stays shuts the face, and limits the growth by assumption. A lack of deposition by the precursor alone, or a window's upper end, is therefore no sign that it's stable. In the other limit, if its carbon can also become graphite with no barrier, which may be too easy, the precursor alone first goes on depositing at 400 °C in rev-vdW-DF2. Only bare C atoms and chains become graphite, so any other fragments can jam the face, and delay that by over 100 K. CuO leaves as fast as its vapour pressure in the model allows at 600 to 650 °C in RPBE. That rate is an upper bound, and the pressure can be several powers of ten off, so any etching, onset or end of growth there is unsure. Near or below the simulated amounts of O*, DFT's layers rebuild the face or react, so their saturation is unsure, and a real face may go on reacting.", "rev-vdW-DF2": 225.0, "r²SCAN+rVV10": 200.0, "optB88-vdW": 175.0, "RPBE": 0.0}, {"member": "O3 and then H2", "note": "With shared crowding, 50 K. At 300 °C rev-vdW-DF2 favours solid C after Cu(P(CH3)3)Cp, by 1.37 eV an atom; and CuO after O3, by 0.81 eV an atom. The model keeps such atoms on top, for another dose to remove, so a real film may be less pure, or that solid. As the precursor lands, a ligand already lets go of much of its hold on the metal, so its binding includes that, and its first barriers aren't those of the whole molecule. Whether a search finds such a form is partly chance, and can make similar precursors' binding differ by over 2 eV. The precursor's carbon has no sink in the model's main runs, so any that stays shuts the face, and limits the growth by assumption. A lack of deposition by the precursor alone, or a window's upper end, is therefore no sign that it's stable. In the other limit, if its carbon can also become graphite with no barrier, which may be too easy, the precursor alone first goes on depositing at 400 °C in rev-vdW-DF2. Only bare C atoms and chains become graphite, so any other fragments can jam the face, and delay that by over 100 K. CuO leaves as fast as its vapour pressure in the model allows at 600 to 650 °C in RPBE. That rate is an upper bound, and the pressure can be several powers of ten off, so any etching, onset or end of growth there is unsure. Near or below the simulated amounts of O*, DFT's layers rebuild the face or react, so their saturation is unsure, and a real face may go on reacting.", "rev-vdW-DF2": 250.0, "r²SCAN+rVV10": 250.0, "optB88-vdW": 225.0, "RPBE": 0.0}, {"member": "chd", "note": "With shared crowding, 50 K. At 375 °C rev-vdW-DF2 favours solid C after Cu(P(CH3)3)Cp, by 1.43 eV an atom. The model keeps such atoms on top, for another dose to remove, so a real film may be less pure, or that solid. As the precursor lands, a ligand already lets go of much of its hold on the metal, so its binding includes that, and its first barriers aren't those of the whole molecule. Whether a search finds such a form is partly chance, and can make similar precursors' binding differ by over 2 eV. The precursor's carbon has no sink in the model's main runs, so any that stays shuts the face, and limits the growth by assumption. A lack of deposition by the precursor alone, or a window's upper end, is therefore no sign that it's stable. In the other limit, if its carbon can also become graphite with no barrier, which may be too easy, the precursor alone first goes on depositing at 400 °C in rev-vdW-DF2. Only bare C atoms and chains become graphite, so any other fragments can jam the face, and delay that by over 100 K.", "rev-vdW-DF2": 75.0, "r²SCAN+rVV10": 125.0, "optB88-vdW": 0.0, "RPBE": 0.0}], "agreement": {"margin": 25.0, "all methods but RPBE": {"on_each_member's_sign": {"agree": 12, "disagree": 0, "too_close_to_tell": 9}, "on_each_pair's_order": {"agree": 134, "disagree": 9, "too_close_to_tell": 67}}, "all methods": {"on_each_member's_sign": {"agree": 0, "disagree": 0, "too_close_to_tell": 21}, "on_each_pair's_order": {"agree": 0, "disagree": 9, "too_close_to_tell": 201}}, "r²SCAN+rVV10 against rev-vdW-DF2": {"on_each_member's_sign": {"agree": 14, "disagree": 0, "too_close_to_tell": 7}, "on_each_pair's_order": {"agree": 148, "disagree": 5, "too_close_to_tell": 57}, "mean_difference": -4.76, "mean_absolute_difference_as_percent_of_the_mean_size": 23.3, "mean_absolute_difference_in_changes_between_members_as_percent_of_their_mean_size": 39.6}, "optB88-vdW against rev-vdW-DF2": {"on_each_member's_sign": {"agree": 13, "disagree": 0, "too_close_to_tell": 8}, "on_each_pair's_order": {"agree": 145, "disagree": 4, "too_close_to_tell": 61}, "mean_difference": -27.4, "mean_absolute_difference_as_percent_of_the_mean_size": 24.0, "mean_absolute_difference_in_changes_between_members_as_percent_of_their_mean_size": 32.9}, "RPBE against rev-vdW-DF2": {"on_each_member's_sign": {"agree": 0, "disagree": 0, "too_close_to_tell": 21}, "on_each_pair's_order": {"agree": 0, "disagree": 0, "too_close_to_tell": 210}, "mean_difference": -174.0, "mean_absolute_difference_as_percent_of_the_mean_size": 100.0, "mean_absolute_difference_in_changes_between_members_as_percent_of_their_mean_size": 100.0}}}]}